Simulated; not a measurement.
{"series": "The ideal strength of wurtzite GaN in shear on (1 0 -1 0) along [-1 2 -1 0], with a guest on 1 of 6 Ga sites", "what_changes": "the guest", "about": "These values are gathered from the members' own records, and the series may have further members that aren't given here. A pair of members is compared in the methods that have both. The methods disagree on it if two put it in opposite orders, each by more than any stated margin, and it's otherwise too close to tell if one is within that margin. Signs are counted likewise. A percentage is null where the mean size is within the margin. Agreement between methods doesn't show that they're right.", "quantities": [{"quantity": "the peak stress, in GPa", "methods_and_checks": ["The ideal strength is the first peak of the true stress against the engineering strain, along a path that keeps the cell's periodicity and the symmetry that the load leaves. It is an upper bound for a crystal with no defects, and real ones usually fail far below it. But where a guest's first peak comes at under 65% of the strain of the pure host's, its path is followed on, and a clearly higher peak is given in its place, unless the cell keeps a strain of over 5% along the load, or a change in energy of over 0.2 eV, once it's unloaded from there. Each functional followed its own path in VASP 6.6.1 (a patched build), but any value of HSE06's is an estimate from a single point. Earlier instabilities were tested only in the pure host. Values of this sort haven't been checked against measurements."], "members": [{"member": "Al", "r2SCAN": 20.9, "PBEsol": 18.9, "RPBE": 18.8, "HSE06": 21.0}, {"member": "Sc", "r2SCAN": 14.7, "PBEsol": 13.4, "RPBE": 13.7, "HSE06": 15.0}, {"member": "In", "r2SCAN": 17.7, "PBEsol": 16.5, "RPBE": 16.1, "HSE06": 18.2}], "agreement": {"margin": 0.2, "all methods": {"on_each_member's_sign": {"agree": 3, "disagree": 0}, "on_each_pair's_order": {"agree": 3, "disagree": 0}}, "PBEsol against r2SCAN": {"on_each_member's_sign": {"agree": 3, "disagree": 0}, "on_each_pair's_order": {"agree": 3, "disagree": 0}, "mean_difference": -1.5, "mean_absolute_difference_as_percent_of_the_mean_size": 8.4, "mean_absolute_difference_in_changes_between_members_as_percent_of_their_mean_size": 12.9}, "RPBE against r2SCAN": {"on_each_member's_sign": {"agree": 3, "disagree": 0}, "on_each_pair's_order": {"agree": 3, "disagree": 0}, "mean_difference": -1.57, "mean_absolute_difference_as_percent_of_the_mean_size": 8.8, "mean_absolute_difference_in_changes_between_members_as_percent_of_their_mean_size": 17.7}, "HSE06 against r2SCAN": {"on_each_member's_sign": {"agree": 3, "disagree": 0}, "on_each_pair's_order": {"agree": 3, "disagree": 0}, "mean_difference": 0.3, "mean_absolute_difference_as_percent_of_the_mean_size": 1.7, "mean_absolute_difference_in_changes_between_members_as_percent_of_their_mean_size": 6.5}}}, {"quantity": "the peak stress's change from the pure host's, in per cent", "methods_and_checks": ["The ideal strength is the first peak of the true stress against the engineering strain, along a path that keeps the cell's periodicity and the symmetry that the load leaves. It is an upper bound for a crystal with no defects, and real ones usually fail far below it. But where a guest's first peak comes at under 65% of the strain of the pure host's, its path is followed on, and a clearly higher peak is given in its place, unless the cell keeps a strain of over 5% along the load, or a change in energy of over 0.2 eV, once it's unloaded from there. Each functional followed its own path in VASP 6.6.1 (a patched build), but any value of HSE06's is an estimate from a single point. Earlier instabilities were tested only in the pure host. Values of this sort haven't been checked against measurements."], "members": [{"member": "Al", "r2SCAN": 0.9, "PBEsol": -1.2, "RPBE": 1.1}, {"member": "Sc", "r2SCAN": -28.9, "PBEsol": -30.1, "RPBE": -26.3}, {"member": "In", "r2SCAN": -14.2, "PBEsol": -13.8, "RPBE": -13.5}], "agreement": {"margin": 2.0, "all methods": {"on_each_member's_sign": {"agree": 2, "disagree": 0, "too_close_to_tell": 1}, "on_each_pair's_order": {"agree": 3, "disagree": 0}}, "PBEsol against r2SCAN": {"on_each_member's_sign": {"agree": 2, "disagree": 0, "too_close_to_tell": 1}, "on_each_pair's_order": {"agree": 3, "disagree": 0}, "mean_difference": -0.967, "mean_absolute_difference_as_percent_of_the_mean_size": 8.4, "mean_absolute_difference_in_changes_between_members_as_percent_of_their_mean_size": 8.4}, "RPBE against r2SCAN": {"on_each_member's_sign": {"agree": 2, "disagree": 0, "too_close_to_tell": 1}, "on_each_pair's_order": {"agree": 3, "disagree": 0}, "mean_difference": 1.17, "mean_absolute_difference_as_percent_of_the_mean_size": 8.0, "mean_absolute_difference_in_changes_between_members_as_percent_of_their_mean_size": 8.1}}}]}